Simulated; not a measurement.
{"material": "amorphous Si₅₈Sr₃₁Y₁₁ oxide", "family": "silicate, aluminate and oxynitride glasses", "design": {"Al": 0, "Mg": 0, "Sr": 31, "La": 0, "Y": 11, "Sc": 0, "Ta": 0, "Ti": 0, "nitrogen": 0}, "nominal_atomic_percent": {"Si": 22.01, "Sr": 11.77, "Y": 4.17, "O": 62.05}, "method": "One small cell of this glass, which a learned potential quenched from the melt. r²SCAN in the DFT code relaxed the atoms without spin, in a cell whose volume the potential had set, and HSE06 was run on the result. A gap lies between a cell's highest filled and lowest empty levels at Γ, so tail and defect states count. The formation energy is from the elements' crystals and O₂ and N₂ molecules, with no correction. The quench is many orders of magnitude faster than any real melt's, and the glass has no hydrogen or pores, so a deposited film may be denser or lighter. This composition may crystallise or unmix when it is really melted.", "check_against_measurements": "None of these values has been checked against measurements.", "atoms_in_the_cell": {"O": 49, "Si": 17, "Sr": 9, "Y": 4}, "shows_crystalline_order": false, "formation_energy_ev_per_atom": -3.179, "r2scan_gap_ev": 4.44, "hse06_gap_ev": 5.497, "relaxation": {"converged": true, "steps": 9, "energy_change_ev": -0.085, "largest_force_left_ev_per_angstrom": 0.032}, "structure_from_the_learned_potential": {"cubic_cell_side_angstrom": 10.548, "positions_angstrom": {"O": [[5.195, 8.055, 9.469], [8.194, 6.786, 0.415], [3.437, 4.87, 4.599], [9.863, 3.403, 7.572], [9.311, 3.405, 3.084], [9.086, 5.653, 5.074], [6.573, 5.0, 4.176], [7.435, 4.095, 6.543], [0.503, 6.126, 9.802], [6.405, 8.926, 7.325], [4.523, 3.759, 1.654], [9.036, 8.204, 2.993], [5.07, 2.923, 9.753], [5.025, 0.137, 8.836], [1.747, 1.711, 1.486], [2.194, 8.21, 9.663], [6.172, 5.179, 0.108], [3.953, 4.266, 7.159], [7.276, 9.846, 9.718], [8.951, 8.486, 6.713], [3.265, 6.19, 2.384], [1.04, 9.304, 3.71], [0.749, 7.778, 1.309], [2.779, 9.392, 1.747], [3.477, 1.859, 3.611], [8.71, 4.306, 0.734], [3.599, 0.728, 6.156], [1.087, 6.027, 3.881], [1.771, 3.773, 3.004], [6.92, 6.712, 6.122], [7.622, 2.222, 8.447], [0.895, 1.009, 9.571], [10.107, 8.729, 9.648], [4.878, 0.486, 1.442], [5.665, 1.621, 4.82], [0.214, 10.239, 1.37], [3.768, 6.795, 6.318], [7.641, 10.178, 2.287], [1.56, 5.211, 6.556], [5.076, 8.347, 1.943], [4.293, 9.95, 3.873], [7.16, 8.936, 4.753], [9.668, 1.913, 0.795], [0.694, 10.236, 6.193], [0.953, 1.433, 4.056], [7.194, 2.45, 1.704], [7.975, 4.947, 8.848], [3.721, 5.263, 10.051], [9.314, 10.503, 4.383]], "Si": [[5.941, 9.343, 8.859], [1.21, 9.151, 2.086], [0.714, 7.673, 10.086], [2.395, 5.28, 3.361], [4.245, 0.828, 4.709], [3.148, 5.296, 6.199], [0.527, 1.118, 0.568], [4.792, 4.209, 0.147], [0.38, 10.528, 4.655], [8.743, 2.943, 1.678], [4.367, 9.757, 2.224], [8.253, 9.492, 3.603], [8.313, 3.592, 7.915], [2.007, 2.174, 3.005], [7.789, 5.34, 10.431], [7.566, 5.32, 5.419], [7.457, 8.298, 6.248]], "Sr": [[0.375, 7.349, 5.771], [0.014, 3.712, 5.18], [5.313, 2.242, 7.299], [1.478, 4.275, 8.818], [9.431, 0.055, 8.05], [5.005, 7.156, 4.136], [9.643, 5.932, 2.529], [2.573, 10.222, 8.129], [5.418, 6.054, 8.109]], "Y": [[8.603, 8.872, 0.762], [3.718, 7.305, 0.486], [6.247, 1.246, 0.019], [5.724, 3.138, 3.258]]}}, "structure_relaxed_by_dft": {"cubic_cell_side_angstrom": 10.548, "positions_angstrom": {"O": [[5.191, 8.076, 9.458], [8.182, 6.765, 0.425], [3.458, 4.905, 4.595], [9.852, 3.428, 7.555], [9.313, 3.402, 3.076], [9.081, 5.65, 5.083], [6.57, 5.007, 4.191], [7.41, 4.108, 6.552], [0.495, 6.15, 9.804], [6.438, 8.976, 7.324], [4.505, 3.723, 1.639], [9.011, 8.201, 2.986], [5.057, 2.952, 9.706], [5.032, 0.151, 8.807], [1.733, 1.741, 1.47], [2.167, 8.236, 9.635], [6.193, 5.137, 0.162], [3.992, 4.27, 7.138], [7.265, 9.868, 9.736], [8.965, 8.467, 6.721], [3.231, 6.19, 2.362], [1.051, 9.285, 3.713], [0.771, 7.774, 1.302], [2.783, 9.39, 1.749], [3.478, 1.842, 3.601], [8.76, 4.3, 0.724], [3.609, 0.719, 6.143], [1.079, 6.01, 3.906], [1.776, 3.768, 3.027], [6.911, 6.73, 6.126], [7.623, 2.232, 8.46], [0.888, 0.976, 9.579], [10.071, 8.735, 9.676], [4.863, 0.486, 1.432], [5.666, 1.625, 4.796], [0.215, 10.231, 1.384], [3.764, 6.802, 6.333], [7.614, 10.195, 2.311], [1.584, 5.187, 6.555], [5.068, 8.336, 1.934], [4.321, 9.944, 3.871], [7.173, 8.951, 4.762], [9.655, 1.886, 0.788], [0.716, 10.239, 6.199], [0.966, 1.416, 4.053], [7.196, 2.48, 1.667], [7.967, 4.946, 8.861], [3.739, 5.276, 10.053], [9.333, 10.483, 4.395]], "Si": [[5.951, 9.362, 8.856], [1.215, 9.141, 2.088], [0.697, 7.694, 10.089], [2.398, 5.278, 3.375], [4.258, 0.825, 4.701], [3.169, 5.298, 6.205], [0.521, 1.097, 0.578], [4.794, 4.205, 0.146], [0.397, 10.507, 4.653], [8.753, 2.94, 1.671], [4.372, 9.758, 2.225], [8.254, 9.5, 3.6], [8.305, 3.602, 7.92], [2.013, 2.172, 3.0], [7.793, 5.313, 10.447], [7.559, 5.335, 5.43], [7.473, 8.308, 6.251]], "Sr": [[0.365, 7.309, 5.815], [0.01, 3.714, 5.177], [5.334, 2.242, 7.261], [1.434, 4.291, 8.827], [9.423, 0.013, 8.079], [4.993, 7.155, 4.135], [9.657, 5.934, 2.513], [2.61, 10.21, 8.122], [5.415, 6.044, 8.111]], "Y": [[8.535, 8.844, 0.783], [3.689, 7.308, 0.476], [6.218, 1.279, 0.005], [5.751, 3.15, 3.237]]}}, "run_times": ["a learned potential's quench at 7 K/ps in LAMMPS, 4 melts to a run, 4 runs (398 to 403 atoms): 4,663 to 4,808 s each on 4 vCPUs (AMD EPYC).", "a learned potential's quench of 6 small cells in LAMMPS (79 atoms): 264 s on 4 vCPUs (AMD EPYC).", "r²SCAN relaxation, 6 runs (79 atoms): 22 to 67 s each on 16 vCPUs (AMD EPYC, Intel Xeon).", "r²SCAN single point, 6 runs (79 atoms): 6 to 10 s each on 16 vCPUs (AMD EPYC).", "HSE06 single point, 6 runs (79 atoms): 15 to 21 s each on 16 vCPUs (AMD EPYC)."]}